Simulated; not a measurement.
{"property": "cleavage", "host": "HfSe2", "host_structure": "1T", "plane": "(1 0 -1 0)", "series": ["The cleavage of 1T-HfSe2", "The cleavage of 1T crystals on (1 0 -1 0)"], "definition": "The work of separation is the energy to part the crystal at a cut, per unit area, and so is the sum of the two new faces' energies. The rigid one moves the two sides apart with no atom relaxed, and the traction is its slope with the opening. The cut is the one with the lowest relaxed work that was found in the plane's own cell, and the lowest work also counts any wider cell that was searched. Griffith's toughness is the stress intensity at which a sharp mode-I crack on this plane releases the lowest work, by anisotropic elasticity in plane strain. It is given as a range over the directions of the crack's front. It leaves out lattice trapping and plastic flow, so a ductile metal's real toughness is far higher. The z axis is the plane's normal, so a slab's upper face is (1 0 -1 0).", "method": "r²SCAN+rVV10 in VASP 6.6.1 (a patched build), on 15 atoms that are 16.2 Å thick, in a cell of 3.75 × 6.22 Å, with about 12.5 Å of vacuum once they're apart. The learned potential PET-MAD ranked 4 cuts of the plane's own cell, and searched the lowest for other forms, in 38 relaxations from shakes and bursts of heat. It searched 3 doubled cells and the 2×2 one likewise, for reconstructions and stepped cuts, in 4244 more. r²SCAN+rVV10 then relaxed the starts that are listed, and every value and structure here is DFT's. No atom was added or removed, and a reconstruction of a longer period would be missed. Proposed forms in which a layer peels off were left out, since in a metastable crystal they begin another phase. So were clean faces on which the search's heat or hard shakes had put an atom on another element's site, or sunk one metal below another, which takes diffusion. The slab's middle, with 3 of its atoms, was held as in the crystal. The rest was relaxed on 20 k-points, and the energy is on 50 k-points, with Gaussian smearing of 0.1 eV and, where its faces differ, a dipole correction. A relaxation had that only if the slab has a gap and its two vacuum levels differ by over 1 eV. The closed cell has the same points in the plane, and its cut was opened by lengthening its third vector, with fewer points along that as it opens. All values are from plane waves to 600 eV and the PAW datasets Hf_sv_GW and Se_GW (but Se_sv_GW in rev-vdW-DF2 and Se_sv_GW in optB88-vdW). Stresses were corrected for the basis's Pulay stress. Moments, parallel on each face, were tried on the atoms that lose bonds, in the rigid cut and in any low slab with a gap under 0.6 eV. A magnetic state is given if it's over 4 meV lower, so where moments are just setting in, a traction can be too high by a few per cent of the peak. rev-vdW-DF2 and optB88-vdW repeated the key energies, and the traction at r²SCAN+rVV10's peak, as single points on its structures, strained to their own lattices. The other functionals had the starting moments of r²SCAN+rVV10's magnetic states, and tried no others. Bader's charges are from critic2. Neighbours are listed out to 3.25 Å, or to 1.22 times the nearest one's distance if that is more, and gaps are those on the k-mesh. There is no spin–orbit coupling, zero-point motion or temperature.", "known_errors": "On the cases calculated so far, the main method missed its check against published measurements, most of them taken from abstracts or at second hand: Griffith's toughness was off by 31% (0.18 MPa√m) at the median of 37 measured planes of brittle crystals, and too low in 25, and the order was right in 92% of the pairs whose measurements differ by over 30%. The plane of lowest toughness was one that is seen to cleave most readily in 36 of 47 crystals. In a sample of planes, a finer k-mesh or a thicker slab moved the work by under 1%, but by 3% where a face reconstructs deeply. Single points in a second code, our DFT code, on the same structures gave most works within 2%, and all within about 4%. With dispersion a slab still attracts its images: twice the vacuum raised such functionals' works by up to 0.013 J/m², which is 3% of a layered crystal's. A harder search of the wider cells was then added wherever a wider form competes, except in metallic elements, but such a plane may have a still lower one. The traction is that of the cut of the lowest rigid work, and on the learned potential another cut's peak is over 10% lower in 4% of planes. ", "rigid_work_of_separation_J_per_m2": {"r2SCAN+rVV10": 2.07, "rev-vdW-DF2": 1.865, "optB88-vdW": 1.9}, "relaxed_work_of_separation_J_per_m2": {"r2SCAN+rVV10": 1.503, "rev-vdW-DF2": 1.356, "optB88-vdW": 1.371}, "agreement_on_the_lowest_work": "The methods span 0.147 J/m², or 10% of their mean size.", "peak_traction_GPa": {"r2SCAN+rVV10": 13.8, "rev-vdW-DF2": 12.7, "optB88-vdW": 12.4}, "agreement_on_the_traction": "The methods span 1.4 GPa, or 11% of their mean size.", "opening_at_the_peak_r2SCAN+rVV10_ang": 0.56, "Griffith_toughness_r2SCAN+rVV10_MPa_sqrt_m": [0.313, 0.427], "stiffness_along_the_normal_r2SCAN+rVV10_GPa": 127, "cut": {"bonds_broken_in_the_cell": "2 Hf–Se of 2.67 Å", "outermost_atoms": "1 Se on both faces", "gap_between_its_atomic_planes_ang": 1.08, "bonds_broken_per_nm2": 8.6, "rigid_work_per_broken_bond_r2SCAN+rVV10_eV": 1.51}, "perfect_crystal_r2SCAN+rVV10": {"space_group": "P-3m1 (164)", "conventional_cell_to_which_the_indices_refer": {"a_ang": 3.749, "c_ang": 6.215, "gamma": 120.0}, "gap_eV": 0.78, "atoms": [{"element": "Se", "neighbours_ang": "3 Hf at 2.667", "bader_charge_e": -1.02}, {"element": "Hf", "neighbours_ang": "6 Se at 2.667", "bader_charge_e": 2.03}]}, "rigid_opening_r2SCAN+rVV10": {"columns": ["opening_ang", "energy_J_per_m2", "traction_GPa", "gap_eV"], "rows": ["0 | 0.0 | 0.0 | 0.81", "0.15 | 0.061 | 7.47 | 0.82", "0.3 | 0.208 | 11.6 | 0.81", "0.45 | 0.399 | 13.5 | 0.8", "0.56 | 0.55 | 13.8 | 0.81", "0.6 | 0.605 | 13.8 | 0.81", "0.8 | 0.872 | 12.7 | 0.8", "1.05 | 1.161 | 10.3 | 0.8", "1.4 | 1.46 | 6.86 | 0.81", "1.9 | 1.712 | 3.61 | 0.82", "2.6 | 1.884 | 1.63 | 0.83", "3.6 | 1.988 | 0.63 | 0.84", "apart | 2.072 | – | 0.84"]}, "starts_on_the_coarser_mesh_r2SCAN+rVV10": [{"start": "the rigid cut", "work_J_per_m2": 1.5, "ended": "as the one given"}, {"start": "a shake of the best", "work_J_per_m2": 1.5}, {"start": "the potential's lowest", "cells": 2, "cut": "another, which is stepped", "work_J_per_m2": 1.56}, {"start": "the potential's lowest", "cells": 2, "work_J_per_m2": 1.54}], "relaxed_slab_r2SCAN+rVV10": {"slab_gap_eV": 0.96, "ionisation_energy_of_the_highest_filled_level_which_may_be_a_surface_state_eV": 6.35, "outermost_atoms_of_either_face": [{"element": "Se", "depth_ang": 0.0, "moved_outwards_ang": 0.24, "moved_sideways_ang": 0.28, "neighbours_ang": "2 Hf at 2.549", "bader_charge_e": -0.96}, {"element": "Hf", "depth_ang": 1.41, "moved_outwards_ang": -0.09, "moved_sideways_ang": 0.28, "neighbours_ang": "3 Se at 2.551, 2 Se at 2.723", "bader_charge_e": 1.99}, {"element": "Se", "depth_ang": 2.36, "moved_outwards_ang": 0.05, "moved_sideways_ang": 0.1, "neighbours_ang": "1 Hf at 2.635, 2 Hf at 2.723", "bader_charge_e": -1.04}], "structure": {"cell_ang": [[3.749, 0.0, 0.0], [0.0, 6.215, 0.0], [0.0, 0.0, 27.7]], "atoms_ang": ["Se 0.000 -4.940 6.010", "Hf 1.875 0.279 7.422", "Se 0.000 -1.456 8.366", "Se 1.875 -4.552 9.571", "Hf 3.749 -0.015 10.572", "Se 1.875 -1.551 11.653", "Se 3.749 -4.657 12.744", "Hf 5.624 0.000 13.826", "Se 3.749 -1.559 14.908", "Se 5.624 -4.664 15.999", "Hf 7.498 0.015 17.079", "Se 5.624 -1.663 18.081", "Se 7.498 -4.760 19.286", "Hf 9.373 -0.279 20.230", "Se 7.498 -1.275 21.642"]}}, "run_times": ["r²SCAN+rVV10 relaxation of the crystal, in VASP (3 atoms): 464 s on 16 vCPUs (AMD EPYC).", "a search of cuts and their faces on the learned potential PET-MAD (15 atoms): 72 s on 16 vCPUs (AMD EPYC).", "r²SCAN+rVV10 relaxation of a slab, in VASP, 4 runs (15 to 30 atoms): 1,261 to 1,525 s each on 16 vCPUs (AMD EPYC, Intel Xeon).", "r²SCAN+rVV10 relaxation of a slab, from a shake, in VASP (15 atoms): 1,052 s on 16 vCPUs (AMD EPYC).", "r²SCAN+rVV10 single point of the closed cell, in VASP (15 atoms): 290 s on 16 vCPUs (AMD EPYC).", "r²SCAN+rVV10 single point of a slab, in VASP, 2 runs (15 atoms): 401 to 1,027 s each on 16 vCPUs (AMD EPYC, Intel Xeon).", "r²SCAN+rVV10 single point of a partly opened cut, in VASP, 11 runs (15 atoms): 296 to 814 s each on 16 vCPUs (AMD EPYC, Intel Xeon).", "rev-vdW-DF2 relaxation of the crystal, in VASP (3 atoms): 536 s on 16 vCPUs (AMD EPYC).", "rev-vdW-DF2 single point of the closed cell, in VASP (15 atoms): 740 s on 16 vCPUs (AMD EPYC).", "rev-vdW-DF2 single point of a slab, in VASP, 2 runs (15 atoms): 869 to 1,364 s each on 16 vCPUs (Intel Xeon).", "rev-vdW-DF2 single point of a partly opened cut, in VASP (15 atoms): 1,143 s on 16 vCPUs (Intel Xeon).", "optB88-vdW relaxation of the crystal, in VASP (3 atoms): 532 s on 16 vCPUs (AMD EPYC).", "optB88-vdW single point of the closed cell, in VASP (15 atoms): 611 s on 16 vCPUs (AMD EPYC).", "optB88-vdW single point of a slab, in VASP, 2 runs (15 atoms): 960 to 1,415 s each on 16 vCPUs (AMD EPYC, Intel Xeon).", "optB88-vdW single point of a partly opened cut, in VASP (15 atoms): 814 s on 16 vCPUs (Intel Xeon).", "a search of faces in a wider cell on the learned potential PET-MAD, 8 runs (30 to 60 atoms): 467 to 3,580 s each on 16 vCPUs (AMD EPYC, Intel Xeon).", "r²SCAN+rVV10 trial of moments, in VASP, 2 runs (30 atoms): 2,006 to 2,878 s each on 16 vCPUs (AMD EPYC, Intel Xeon).", "r²SCAN+rVV10 phonons and stiffness of the unstrained crystal, in VASP (24 atoms): 1,441 s on 32 vCPUs (Intel Xeon)."]}